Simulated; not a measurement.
{"reaction": "Co(tmeda)Cl2 + HN(CH3)2 → Co(N(CH3)2)(tmeda)Cl + HCl", "what": "Protolysis in the gas: the N(CH3)2 of HN(CH3)2 takes the place of Cl on Co, and that leaves with its H.", "abbreviations": {"tmeda": "tetramethylethylenediamine, C6H16N2"}, "about": "One reaction of two uncharged molecules in the gas. The first is a precursor for atomic layer or chemical vapour deposition, a fragment of one or the product of its earlier exchanges, and the other a co-reactant, etchant, by-product or radical that it may meet. Such reactions run where doses overlap, and are only analogues of those on a surface. The reaction was listed by rule, so the same pair may react faster in another way, and its molecules may never have been made. Each is taken as a monomer, though some, such as BH3 and many of Al's, dimerise. Formulas show which atoms are joined, and no multiple bonds.", "method": {"program": "PySCF 2.15.1, in Gaussian basis sets with density fitting. Elements beyond Kr have scalar-relativistic core potentials, and lighter ones no relativity.", "search": "The learned potential OrbMol-v2 searched each molecule's shapes, conformers and spins. It sought the path from random guesses with the bonds half made, and by drawing the free molecules together, and followed each saddle down on both sides. Isomers of one complex are taken to interconvert freely.", "structures": "The lowest few forms of each molecule and the lowest path's saddles were relaxed in ωB97X-D3(BJ), in def2-TZVP with def2-SVP on C and H. So were that path's intermediates, and the reactants' complex and the deepest one where the potential binds them by over 34 kJ/mol, in one whole spin. That functional also gave the harmonic vibrations (by finite differences), the dipoles, the Mayer bond orders and the Hirshfeld charges, whose free atoms are spherical, spin-restricted Hartree–Fock ones.", "energies": "Single points on those structures in def2-TZVPD, with no counterpoise correction. ωB97M-V is the main method, and each molecule has the spin that is lowest in it. Open shells are unrestricted, and so is a singlet saddle, pair's complex or molecule with a partly filled d shell, where ωB97X-D3(BJ) finds that lower. Those states were tested for stability only in that functional, from which the others start. The d⁰ molecules of Cr, Ru and Os were tested too, unless a doubt says otherwise, but are taken as open shells only where all four functionals prefer that by 8 kJ/mol or more, since exact exchange favours it. Other singlet molecules are restricted and untested. r²SCAN has no exact exchange, and usually puts barriers too low. Spin–orbit coupling is left out, but for the levels of free O, OH and halogen atoms, which are from separate first-order PBE0 runs in our DFT code.", "thermal_terms": "Ideal gases at 1 bar, of rigid rotors with unscaled harmonic vibrations, each in one conformer. The entropy of modes under about 100 cm⁻¹ is damped by Grimme's formula. All the methods share these terms.", "rates": "Transition-state theory from the free reactants over each saddle, with Eckart's tunnelling. That is in series with their meeting, as hard spheres 5 Å across, and with the products' parting, by detailed balance with such a meeting (or for a single product, with its falling apart at kT/h). They're forward rates, in the limit of high pressure, with any complex in a steady state. An error of 10 kJ/mol changes one eightfold at 300 °C. The shared entropies' error can be tenfold too, and isn't in the spread."}, "known_errors": ["Against measurements on small molecules, ωB97M-V missed three of our five marks. Its reaction enthalpies are off by 7 kJ/mol on average (8%) in 27 cases with no transition metal, which passed, and by 20 (24%) in 14 with one, which missed. Its 16 rates of abstraction are off threefold on average, which passed. Its 12 other rates are off twentyfold, and their changes between like cases by 106%, which missed. The worst are its only two of transition metals: Ti(NMe2)4 with NH3 is ten million times too slow, for no known reason, and Fe(CO)4 with H2, which changes spin, 20,000 times too fast. Its 20 activation energies are off by 7 kJ/mol (42%), which missed. In that order CCSD(T), which lacks that Ti case, is off by 6%, 16%, elevenfold, eightfold and 21%. Four more cases have no calculated rate. Nearly all the rates are of silanes and germanes, and none is of Mo, W, Ru, Rh or Ir, nor of an exchange between centres, a silylation, an addition to an oxo or a transfer of O.", "In 47 random cases with a rate, most of them small, a separate search from other random starts gave one over ten times higher in 1 (2%), by 300,000 times, and over ten times lower in 2.", "DFT refines only the potential's lowest saddle for a stage, unless that fails. "], "molecules": {"Co(tmeda)Cl2": {"spin": "quartet", "reacting_bonds": ["Co–Cl 2.21 Å, order 0.85"], "charges_e": ["Co +0.26"], "dipole_D": 8.75, "symmetry_number": 2}, "HN(CH3)2": {"spin": "singlet", "reacting_bonds": ["H–N 1.01 Å, order 0.98"], "dipole_D": 1.07, "symmetry_number": 1}, "Co(N(CH3)2)(tmeda)Cl": {"spin": "quartet", "reacting_bonds": ["Co–N 1.86 Å, order 0.87"], "charges_e": ["Co +0.25"], "dipole_D": 7.12, "symmetry_number": 1}, "HCl": {"spin": "singlet", "reacting_bonds": ["H–Cl 1.28 Å, order 0.99"], "dipole_D": 1.26, "symmetry_number": 1}}, "reaction_enthalpy_at_298_K_kJ_mol": {"ωB97M-V": 133.6, "PW6B95-D3(BJ)": 131.9, "PBE0-D3(BJ)": 132.6, "r²SCAN-D4": 118.7, "range": "14.9 kJ/mol, 12% of their mean size", "signs": "agree"}, "of_which_zero_point_kJ_mol": -15.9, "reaction_entropy_at_298_K_J_mol_K": -22.8, "ωB97M-V_reaction_free_energy_at_1_bar_kJ_mol": {"100 °C": 142.4, "200 °C": 145.0, "300 °C": 147.4, "400 °C": 149.7}, "paths": [{"whole_spin": "quartet", "tries": 72, "path": "The lowest found. A lower one may exist.", "stages": [{"no_barrier": "On the potential the free products can fall together into the reactants' complex with no barrier. ωB97X-D3(BJ) single points at 20 places on that approach, from +4 to -195 kJ/mol over those molecules in their lowest spins, show none over 4 kJ/mol, though one between two of them wouldn't show, and that functional and basis tend to bind more than ωB97M-V does."}], "lowest_complexes_found": [{"what": "the reactants' complex", "enthalpy_over_the_free_reactants_at_298_K_kJ_mol": {"ωB97M-V": -67.2, "PW6B95-D3(BJ)": -62.8, "PBE0-D3(BJ)": -58.5, "r²SCAN-D4": -56.3, "range": "10.9 kJ/mol, 18% of their mean size", "signs": "agree"}, "entropy_at_298_K_J_mol_K": -181.7, "parting": ["Co–Cl 2.32 Å, order 0.71", "H–N 1.02 Å, order 0.94"], "forming": ["Co–N 2.18 Å, order 0.38", "H–Cl 2.61 Å, order 0.05"], "charge_on_the_first_reactants_atoms_e": -0.16, "spin_on_them": 2.93}]}], "rates": {"no_saddle": "The methods enter only by the reaction's free energy, so their agreement says nothing of the rate's error.", "°C": [100, 200, 300, 400], "log10_rate_constant_cm3_per_molecule_and_s": {"ωB97M-V": [-29.3, -25.4, -22.7, -20.9], "PW6B95-D3(BJ)": [-29.1, -25.2, -22.6, -20.8], "PBE0-D3(BJ)": [-29.2, -25.3, -22.7, -20.8], "r²SCAN-D4": [-27.3, -23.7, -21.4, -19.7], "range": [2.0, 1.7, 1.3, 1.2]}, "ωB97M-V_log10_chance_per_collision": [-19.9, -16.0, -13.4, -11.6], "ωB97M-V_limited_at_300_°C_by": "the products' parting, so this is only a ceiling, and the need to line up can make the real rate far lower"}, "run_times": ["search over shapes, conformers and spins, with the learned potential OrbMol-v2, 2 runs (27 to 35 atoms): 89 to 333 s each on 16 vCPUs (AMD EPYC).", "ωB97X-D3(BJ) relaxations and vibrations, and single points in four functionals, in PySCF, 2 runs (27 to 35 atoms): 9,839 to 19,791 s each on 16 vCPUs (AMD EPYC, Intel Xeon).", "search over shapes, conformers and spins, with the learned potential OrbMol-v2, 2 runs (2 to 10 atoms): 10 to 25 s each on 4 vCPUs (AMD EPYC).", "ωB97X-D3(BJ) relaxations and vibrations, and single points in four functionals, in PySCF, 2 runs (2 to 10 atoms): 8 to 95 s each on 4 vCPUs (AMD EPYC).", "search for a reaction's path, with the learned potential OrbMol-v2 (37 atoms): 2,059 s on 16 vCPUs (AMD EPYC).", "ωB97X-D3(BJ) single points along a path, in PySCF (37 atoms): 6,092 s on 32 vCPUs (AMD EPYC).", "ωB97X-D3(BJ) relaxation of a complex, its vibrations, and single points in four functionals, in PySCF (37 atoms): 17,677 s on 32 vCPUs (AMD EPYC)."]}